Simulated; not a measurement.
{"material": "Pm-3m CsPbBr₃(110) on Pmc2₁ AlInN₂(100) [wurtzite (11-20)]", "family": "junctions of semiconductors and insulators", "design": {"substrate": "AlInN2", "film": "CsPbBr3 Pm-3m", "fit": 1}, "method": "One abrupt interface between two stoichiometric slabs in vacuum, at 0 K, with the film strained to the substrate. Indices are on the axes of each space group's standard setting. Each crystal was relaxed beforehand in r²SCAN+rVV10 in VASP. The learned potential PET-MAD ranked its faces and endings, and with D3 chose the arrangement, and but for magnetic metals and some other magnets set the film's thinning and inner displacements and each slab's far face, which DFT holds as they are. r²SCAN+rVV10 in our DFT code (PAW, 480 eV, dipole correction) relaxed up to 6 Å on each side of the interface, and the same atoms of each slab alone, for up to three pairs of endings. The values are those of the pair with the highest work of separation less the cost of its two cuts, which is the potential's less what the bare slabs gain in DFT. Band edges are those of the unstrained bulk crystals in HSE06, plus any spin–orbit shift, lined up by the atoms' potentials in each slab's middle, and followed to the interface along any field there. The spin–orbit shifts of CsPbBr₃ are HSE06's own, on that build. They're how far the whole zone's edges move, against the mean potential, when the coupling is turned on. The spin–orbit shifts of AlInN₂ are from r²SCAN in VASP.", "check_against_measurements": {"summary": "The valence offsets were compared with published measurements on 103 pairs, whatever face was measured, and the conduction offsets on 40, many of them derived from measured gaps. They were 0.91 and 0.93 eV off (root mean square). Half of the valence offsets were within 0.38 eV, but 19 missed by over 1 eV, and the worst by 3.9 eV. Sorted afterwards, those with a face that is said to be made neutral by a partly filled plane, or with a warning of a field, did no better than predicting no change, and those with a gap of over 6 eV were about 1.2 eV off. The work and the dipole are unchecked. About a fifth of the library was added after this comparison: most of its magnets, ordered alloys and semimetals, every crystal of over 24 atoms, and those with Pr, Nd or a noble gas.", "properties": {"valence offset": {"bar": "missed, with a mean error in a change of 0.92 eV, against a bar of 0.35 and 1.76 for predicting no change", "least_change_taken_as_resolved": "0.95 eV"}, "conduction offset": {"bar": "missed, with a mean error in a change of 0.70 eV, against a bar of 0.35 and 1.42 for predicting no change", "least_change_taken_as_resolved": "0.95 eV"}}}, "warnings": ["Under this face, AlInN₂'s ordered cell has planes with unlike shares of In and Al, where a random alloy's are alike. So its bare levels and the values belong to this ordering and ending, and needn't be the alloy's.", "AlInN₂ is a small ordered cell, which stands for a crystal whose mixed atoms are usually disordered. Its gap and band edges may differ from a random one's by a few tenths of an eV.", "Nothing tests how far the two crystals would react in time, or whether this interface could be grown. Other faces, endings or oxygen contents can give very different values."], "caution": "Some of these results are doubtful; see the notes after them.", "substrate": {"formula": "AlInN2", "space_group": "Pmc2_1", "lattice_lengths_A": [3.288, 5.762, 5.368], "face": "(100)", "cells_in_the_ending": 1, "outer_planes_before_relaxing": "Al₂N₂, In₂N₂ at 1.6 Å", "on_the_relaxed_bare_face": "each element's outermost atom lies at a depth of 0.0 Å for N, 0.3 Å for Al and 1.6 Å for In", "hse06_gap_eV": 2.51, "r2scan_rvv10_gap_without_spin_orbit_coupling_eV": 1.75, "spin_orbit_coupling_included": true, "bare_ionisation_energy_eV": 6.79, "bare_electron_affinity_eV": 4.28}, "film": {"formula": "CsPbBr3", "space_group": "Pm-3m", "lattice_lengths_A": [5.88, 5.88, 5.88], "face": "(110)", "cells_in_the_ending": 1, "outer_planes_before_relaxing": "Br, CsPbBr at 2.1 Å (the cut goes through a plane of Br₂, and leaves it partly filled, with Br)", "on_the_relaxed_bare_face": "each element's outermost atom lies at a depth of 0.0 Å for Br, 1.2 Å for Pb and 1.9 Å for Cs", "note": "The lattice lengths are the unstrained crystal's, and the bare levels the strained film's.", "hse06_gap_eV": 0.8, "r2scan_rvv10_gap_without_spin_orbit_coupling_eV": 1.89, "spin_orbit_coupling_included": true, "bare_ionisation_energy_eV": 5.35, "bare_electron_affinity_eV": 4.55}, "fit": "2 cells of CsPbBr₃(110) on 3 of AlInN₂(100), with [001] along [010], in 92.8 Å² and 194 atoms; the film is strained by −2.0% and −3.2% in the plane and +3.1% along its normal", "values": {"valence_offset_eV": 1.44, "conduction_offset_eV": -0.28, "work_of_separation_J_per_m2": 0.74, "shortest_distance_across_A": 2.38, "interface_dipole_eV": -0.01, "alignment": "straddling (type I), with the lower conduction edge in CsPbBr₃ and the higher valence edge in CsPbBr₃"}, "standard_errors": {}, "definitions": {"valence_offset_eV": "The film's valence edge less the substrate's.", "conduction_offset_eV": "The film's conduction edge less the substrate's.", "work_of_separation_J_per_m2": "The energy to part the interface into two relaxed slabs, with the film still strained.", "shortest_distance_across_A": "The shortest distance between an atom of the substrate and one of the film.", "interface_dipole_eV": "How far joining raises the film's levels against the substrate's, from where a common vacuum level puts them."}, "search": ["the learned potential PET-MAD, with D3's dispersion, relaxed 32 placings of 2 pairs of endings, and has a work of separation of 0.75 J/m² for this one", "AlInN₂ ends, before relaxing and in one cell of its face, in Al₂N₂, In₂N₂ at 1.6 Å", "CsPbBr₃ ends, before relaxing and in one cell of its face, in Br, CsPbBr at 2.1 Å (the cut goes through a plane of Br₂, and leaves it partly filled, with Br)", "AlInN₂'s indices are on its ordered cell's axes, and its (100) is the (11-20) face of its parent wurtzite"], "other_endings": ["in the same DFT with AlInN₂ ending in In₂N₂, Al₂N₂ at 1.6 Å, which ranks 0.14 J/m² behind: valence offset +2.03 eV, conduction offset +0.31 eV, dipole +1.66 eV and work of separation 0.60 J/m², with a bare ionisation energy of 5.72 eV for AlInN₂ and Pb–N nearest across (its joined cell's furthest atom, of Pb, moved 1.59 Å; less sure, for a rearranged joined cell and a slab that may have changed form)"], "bonding": "shortest distance across 2.38 Å (Pb–N, the film's atom first); contacts within 1.17 times their covalent radii and 0.7 Å of both atoms' shortest: Pb–N 2.2 per nm² at 2.38–2.39 Å, Br–Al 4.3 per nm² at 2.41–2.56 Å, Pb–Al 1.1 per nm² at 3.05 Å, Cs–Al 1.1 per nm² at 4.02 Å", "structure": {"cell_A": [[0.0, 5.762, 0.0], [-16.105, 0.0, 0.0], [0.0, 0.0, 53.76]], "symbols": "In In N N Al Al N N In In N N Al Al N N In In N N Al Al N N In In N N Al Al N N In In N N Al Al N N In In N N Al Al N N In In N N Al Al N N In In N N Al Al N N In In N N Al Al N N In In N N Al Al N N In In N N Al Al N N In In N N Al Al N N In In N N Al Al N N In In N N Al Al N N In In N N Al Al N N In In N N Al Al N N In In N N Al Al N N In In N N Al Al N N Br Cs Pb Br Br Br Cs Pb Br Br Br Cs Pb Br Br Br Cs Pb Br Br Br Cs Pb Br Br Br Cs Pb Br Br Br Cs Pb Br Br Br Cs Pb Br Br Br Cs Pb Br Br Br Cs Pb Br Br", "substrate_atoms": 144, "positions_from_the_learned_potential_A": [[-10.67, 4.85, 7.17], [-7.98, 0.91, 7.18], [-8.61, 4.69, 7.14], [-5.93, 1.07, 7.13], [-8.06, 3.81, 8.7], [-10.75, 1.95, 8.7], [-6.18, 3.65, 8.68], [-8.87, 2.11, 8.68], [-10.75, 4.75, 10.36], [-8.06, 1.01, 10.36], [-8.56, 4.67, 10.36], [-5.88, 1.1, 10.36], [-8.04, 3.81, 11.99], [-10.73, 1.96, 11.99], [-6.16, 3.65, 11.99], [-8.85, 2.11, 11.99], [-10.73, 4.75, 13.64], [-8.05, 1.01, 13.64], [-8.55, 4.67, 13.64], [-5.87, 1.09, 13.64], [-8.04, 3.81, 15.28], [-10.73, 1.96, 15.28], [-6.16, 3.65, 15.28], [-8.85, 2.11, 15.28], [-10.73, 4.75, 16.93], [-8.05, 1.01, 16.93], [-8.55, 4.67, 16.93], [-5.87, 1.09, 16.93], [-8.04, 3.81, 18.57], [-10.73, 1.96, 18.57], [-6.16, 3.65, 18.57], [-8.85, 2.11, 18.57], [-10.73, 4.75, 20.21], [-8.05, 1.01, 20.21], [-8.55, 4.67, 20.21], [-5.87, 1.09, 20.21], [-8.02, 3.8, 21.83], [-10.71, 1.97, 21.81], [-6.13, 3.68, 21.91], [-8.83, 2.09, 21.87], [-10.72, 4.8, 23.56], [-8.05, 0.99, 23.58], [-8.56, 4.69, 23.43], [-5.88, 1.11, 23.5], [-8.1, 3.7, 24.96], [-10.65, 2.17, 24.76], [-6.25, 3.7, 25.24], [-8.92, 2.1, 25.12], [-5.3, 4.85, 7.17], [-2.61, 0.91, 7.18], [-3.24, 4.69, 7.14], [-0.56, 1.07, 7.13], [-2.69, 3.81, 8.7], [-5.38, 1.95, 8.7], [-0.81, 3.65, 8.68], [-3.5, 2.11, 8.68], [-5.38, 4.75, 10.36], [-2.69, 1.01, 10.36], [-3.19, 4.67, 10.36], [-0.51, 1.1, 10.36], [-2.67, 3.81, 11.99], [-5.36, 1.96, 11.99], [-0.8, 3.65, 11.99], [-3.48, 2.11, 11.99], [-5.36, 4.75, 13.64], [-2.68, 1.01, 13.64], [-3.18, 4.67, 13.64], [-0.5, 1.09, 13.64], [-2.67, 3.81, 15.28], [-5.36, 1.96, 15.28], [-0.8, 3.65, 15.28], [-3.48, 2.11, 15.28], [-5.36, 4.75, 16.93], [-2.68, 1.01, 16.93], [-3.18, 4.67, 16.93], [-0.5, 1.09, 16.93], [-2.67, 3.81, 18.57], [-5.36, 1.96, 18.57], [-0.8, 3.65, 18.57], [-3.48, 2.11, 18.57], [-5.36, 4.75, 20.21], [-2.68, 1.01, 20.21], [-3.18, 4.67, 20.21], [-0.5, 1.09, 20.21], [-2.68, 3.79, 21.85], [-5.35, 1.97, 21.85], [-0.79, 3.66, 21.88], [-3.47, 2.08, 21.87], [-5.36, 4.79, 23.6], [-2.75, 1.0, 23.6], [-3.17, 4.67, 23.5], [-0.55, 1.06, 23.44], [-2.64, 3.69, 25.04], [-5.31, 2.1, 25.0], [-0.77, 3.64, 25.26], [-3.52, 2.13, 25.18], [-16.03, 4.85, 7.17], [-13.35, 0.91, 7.18], [-13.98, 4.69, 7.14], [-11.29, 1.07, 7.13], [-13.43, 3.81, 8.7], [-0.01, 1.95, 8.7], [-11.55, 3.65, 8.68], [-14.24, 2.11, 8.68], [-0.01, 4.75, 10.36], [-13.43, 1.01, 10.36], [-13.93, 4.67, 10.36], [-11.25, 1.1, 10.36], [-13.41, 3.81, 11.99], [-16.09, 1.96, 11.99], [-11.53, 3.65, 11.99], [-14.22, 2.11, 11.99], [-16.1, 4.75, 13.64], [-13.42, 1.01, 13.64], [-13.92, 4.67, 13.64], [-11.24, 1.09, 13.64], [-13.41, 3.81, 15.28], [-16.09, 1.96, 15.28], [-11.53, 3.65, 15.28], [-14.22, 2.11, 15.28], [-16.1, 4.75, 16.93], [-13.42, 1.01, 16.93], [-13.92, 4.67, 16.93], [-11.24, 1.09, 16.93], [-13.41, 3.81, 18.57], [-16.09, 1.96, 18.57], [-11.53, 3.65, 18.57], [-14.22, 2.11, 18.57], [-16.1, 4.75, 20.21], [-13.42, 1.01, 20.21], [-13.92, 4.67, 20.21], [-11.24, 1.09, 20.21], [-13.4, 3.8, 21.8], [-16.1, 1.96, 21.83], [-11.52, 3.68, 21.88], [-14.21, 2.1, 21.87], [-0.04, 4.76, 23.55], [-13.44, 1.0, 23.56], [-13.97, 4.71, 23.41], [-11.29, 1.08, 23.42], [-13.3, 3.61, 24.73], [-16.07, 2.01, 24.91], [-11.59, 3.65, 25.13], [-14.29, 2.18, 25.14], [-1.23, 4.57, 46.63], [-10.44, 1.69, 44.72], [-14.82, 4.58, 45.41], [-14.52, 1.69, 44.93], [-12.33, 4.57, 43.27], [-0.01, 4.57, 42.87], [-14.48, 1.69, 41.0], [-10.45, 4.57, 41.0], [-10.45, 1.69, 41.0], [-0.38, 4.57, 38.86], [-12.46, 4.57, 38.86], [-10.45, 1.69, 36.72], [-14.48, 4.57, 36.72], [-14.48, 1.69, 36.72], [-12.46, 4.57, 34.57], [-0.38, 4.57, 34.57], [-14.48, 1.69, 32.43], [-10.45, 4.57, 32.43], [-10.45, 1.69, 32.43], [-0.53, 4.18, 30.01], [-12.57, 4.6, 30.29], [-10.32, 1.95, 28.73], [-15.54, 3.92, 27.17], [-0.37, 1.0, 27.16], [-3.29, 4.81, 27.07], [-9.28, 4.57, 46.63], [-2.39, 1.69, 44.72], [-6.77, 4.58, 45.41], [-6.47, 1.69, 44.93], [-4.28, 4.57, 43.27], [-8.06, 4.57, 42.87], [-6.42, 1.69, 41.0], [-2.4, 4.57, 41.0], [-2.4, 1.69, 41.0], [-8.44, 4.57, 38.86], [-4.41, 4.57, 38.86], [-2.4, 1.69, 36.72], [-6.42, 4.57, 36.72], [-6.42, 1.69, 36.72], [-4.41, 4.57, 34.57], [-8.44, 4.57, 34.57], [-6.42, 1.69, 32.43], [-2.4, 4.57, 32.43], [-2.4, 1.69, 32.43], [-8.28, 4.53, 30.47], [-4.69, 4.67, 30.64], [-3.14, 1.84, 29.0], [-6.19, 4.18, 27.55], [-6.23, 1.24, 27.2], [-9.03, 4.85, 26.91]], "relaxed_positions_A": [[-10.67, 4.85, 7.17], [-7.98, 0.91, 7.18], [-8.61, 4.69, 7.14], [-5.93, 1.07, 7.13], [-8.06, 3.81, 8.7], [-10.75, 1.95, 8.7], [-6.18, 3.65, 8.68], [-8.87, 2.11, 8.68], [-10.75, 4.75, 10.36], [-8.06, 1.01, 10.36], [-8.56, 4.67, 10.36], [-5.88, 1.1, 10.36], [-8.04, 3.81, 11.99], [-10.73, 1.96, 11.99], [-6.16, 3.65, 11.99], [-8.85, 2.11, 11.99], [-10.73, 4.75, 13.64], [-8.05, 1.01, 13.64], [-8.55, 4.67, 13.64], [-5.87, 1.09, 13.64], [-8.04, 3.81, 15.28], [-10.73, 1.96, 15.28], [-6.16, 3.65, 15.28], [-8.85, 2.11, 15.28], [-10.73, 4.75, 16.93], [-8.05, 1.01, 16.93], [-8.55, 4.67, 16.93], [-5.87, 1.09, 16.93], [-8.04, 3.81, 18.57], [-10.73, 1.96, 18.57], [-6.16, 3.65, 18.57], [-8.85, 2.11, 18.57], [-10.73, 4.75, 20.21], [-8.05, 1.01, 20.21], [-8.55, 4.67, 20.21], [-5.87, 1.09, 20.21], [-8.02, 3.8, 21.84], [-10.71, 1.97, 21.81], [-6.13, 3.68, 21.91], [-8.83, 2.09, 21.87], [-10.72, 4.8, 23.56], [-8.04, 1.0, 23.59], [-8.56, 4.68, 23.43], [-5.87, 1.11, 23.5], [-8.1, 3.71, 24.97], [-10.65, 2.17, 24.79], [-6.26, 3.7, 25.25], [-8.92, 2.11, 25.12], [-5.3, 4.85, 7.17], [-2.61, 0.91, 7.18], [-3.24, 4.69, 7.14], [-0.56, 1.07, 7.13], [-2.69, 3.81, 8.7], [-5.38, 1.95, 8.7], [-0.81, 3.65, 8.68], [-3.5, 2.11, 8.68], [-5.38, 4.75, 10.36], [-2.69, 1.01, 10.36], [-3.19, 4.67, 10.36], [-0.51, 1.1, 10.36], [-2.67, 3.81, 11.99], [-5.36, 1.96, 11.99], [-0.8, 3.65, 11.99], [-3.48, 2.11, 11.99], [-5.36, 4.75, 13.64], [-2.68, 1.01, 13.64], [-3.18, 4.67, 13.64], [-0.5, 1.09, 13.64], [-2.67, 3.81, 15.28], [-5.36, 1.96, 15.28], [-0.8, 3.65, 15.28], [-3.48, 2.11, 15.28], [-5.36, 4.75, 16.93], [-2.68, 1.01, 16.93], [-3.18, 4.67, 16.93], [-0.5, 1.09, 16.93], [-2.67, 3.81, 18.57], [-5.36, 1.96, 18.57], [-0.8, 3.65, 18.57], [-3.48, 2.11, 18.57], [-5.36, 4.75, 20.21], [-2.68, 1.01, 20.21], [-3.18, 4.67, 20.21], [-0.5, 1.09, 20.21], [-2.68, 3.8, 21.86], [-5.35, 1.97, 21.85], [-0.79, 3.66, 21.89], [-3.46, 2.09, 21.87], [-5.36, 4.78, 23.62], [-2.74, 1.01, 23.61], [-3.17, 4.67, 23.5], [-0.55, 1.08, 23.45], [-2.65, 3.7, 25.06], [-5.32, 2.1, 25.01], [-0.78, 3.65, 25.28], [-3.53, 2.14, 25.19], [-16.03, 4.85, 7.17], [-13.35, 0.91, 7.18], [-13.98, 4.69, 7.14], [-11.29, 1.07, 7.13], [-13.43, 3.81, 8.7], [-0.01, 1.95, 8.7], [-11.55, 3.65, 8.68], [-14.24, 2.11, 8.68], [-0.01, 4.75, 10.36], [-13.43, 1.01, 10.36], [-13.93, 4.67, 10.36], [-11.25, 1.1, 10.36], [-13.41, 3.81, 11.99], [-16.09, 1.96, 11.99], [-11.53, 3.65, 11.99], [-14.22, 2.11, 11.99], [-16.1, 4.75, 13.64], [-13.42, 1.01, 13.64], [-13.92, 4.67, 13.64], [-11.24, 1.09, 13.64], [-13.41, 3.81, 15.28], [-16.09, 1.96, 15.28], [-11.53, 3.65, 15.28], [-14.22, 2.11, 15.28], [-16.1, 4.75, 16.93], [-13.42, 1.01, 16.93], [-13.92, 4.67, 16.93], [-11.24, 1.09, 16.93], [-13.41, 3.81, 18.57], [-16.09, 1.96, 18.57], [-11.53, 3.65, 18.57], [-14.22, 2.11, 18.57], [-16.1, 4.75, 20.21], [-13.42, 1.01, 20.21], [-13.92, 4.67, 20.21], [-11.24, 1.09, 20.21], [-13.4, 3.8, 21.81], [-16.1, 1.96, 21.83], [-11.52, 3.67, 21.88], [-14.21, 2.1, 21.87], [-0.05, 4.76, 23.57], [-13.44, 0.99, 23.56], [-13.98, 4.7, 23.42], [-11.29, 1.09, 23.42], [-13.31, 3.6, 24.75], [-16.07, 2.02, 24.93], [-11.59, 3.66, 25.13], [-14.28, 2.16, 25.14], [-1.24, 4.59, 46.62], [-10.46, 1.71, 44.72], [-14.83, 4.59, 45.4], [-14.53, 1.71, 44.92], [-12.34, 4.58, 43.26], [-0.02, 4.58, 42.86], [-14.49, 1.71, 41.0], [-10.46, 4.59, 41.0], [-10.46, 1.71, 41.0], [-0.4, 4.59, 38.85], [-12.48, 4.59, 38.85], [-10.46, 1.71, 36.71], [-14.49, 4.59, 36.71], [-14.49, 1.71, 36.71], [-12.48, 4.59, 34.57], [-0.4, 4.59, 34.57], [-14.49, 1.71, 32.42], [-10.46, 4.59, 32.42], [-10.46, 1.71, 32.42], [-0.54, 4.14, 29.92], [-12.59, 4.62, 30.25], [-10.34, 1.94, 28.79], [-15.53, 3.98, 27.2], [-0.37, 1.04, 27.2], [-3.32, 4.83, 27.08], [-9.29, 4.59, 46.62], [-2.4, 1.71, 44.72], [-6.78, 4.59, 45.4], [-6.48, 1.71, 44.92], [-4.29, 4.58, 43.26], [-8.07, 4.58, 42.86], [-6.44, 1.71, 41.0], [-2.41, 4.59, 41.0], [-2.41, 1.71, 41.0], [-8.45, 4.59, 38.85], [-4.42, 4.59, 38.85], [-2.41, 1.71, 36.71], [-6.44, 4.59, 36.71], [-6.44, 1.71, 36.71], [-4.42, 4.59, 34.57], [-8.45, 4.59, 34.57], [-6.44, 1.71, 32.42], [-2.41, 4.59, 32.42], [-2.41, 1.71, 32.42], [-8.28, 4.54, 30.45], [-4.7, 4.68, 30.62], [-3.17, 1.84, 29.02], [-6.23, 4.2, 27.59], [-6.24, 1.25, 27.24], [-9.06, 4.86, 26.9]], "largest_force_eV_per_A": 0.052}, "notes_on_the_results": {"warnings": ["CsPbBr₃'s bare levels, and so the dipole, are those of its partly filled plane, and may be far from a real surface's. So may the line-up, where the crystals hardly bond.", "The joined cell has rearranged, moving an atom of Br in CsPbBr₃ by 3.1 Å, and another search could end elsewhere.", "The comparison with measurements had no search of the whole zone, and took every spin–orbit shift from r²SCAN, so it doesn't test how the edges of CsPbBr₃ are found here."]}, "run_times": ["structure search with the learned potential PET-MAD and D3 (194 atoms): 631 s on 16 vCPUs (AMD EPYC).", "r²SCAN+rVV10 potentials and edges of a bulk crystal in our DFT code, 2 runs (5 to 8 atoms): 4 to 5 s each on 16 vCPUs (AMD EPYC).", "HSE06 band edges of a bulk crystal in our DFT code, 2 runs (5 to 8 atoms): 9 s each on 16 vCPUs (AMD EPYC).", "r²SCAN+rVV10 relaxation of a slab in our DFT code, 5 runs (50 to 194 atoms): 45 to 782 s each on 16 vCPUs (AMD EPYC).", "r²SCAN+rVV10 single point of a slab in our DFT code, 5 runs (50 to 194 atoms): 29 to 291 s each on 16 vCPUs (AMD EPYC, Intel Xeon).", "HSE06 band edges of AlInN₂, at listed points and over the zone, in our DFT code (8 atoms): 13 s on 16 vCPUs (Intel Xeon).", "HSE06 band edges of CsPbBr₃, at listed points and over the zone, in our DFT code (5 atoms): 12 s on 16 vCPUs (Intel Xeon).", "HSE06 band edges of CsPbBr₃ over the zone, without and with spin–orbit coupling, each started from r²SCAN, in our DFT code (5 atoms): 129 s on 16 vCPUs (Intel Xeon)."]}